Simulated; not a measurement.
{"series": "Selective deposition: MoO₂Cl₂ [dichlorodioxomolybdenum] on a layer of SiH₃(nBu) [butylsilane] on each surface", "what_changes": "the surface", "about": "These values are gathered from the members' own records, and the series may have further members that aren't given here. A pair of members is compared in the methods that have both. The methods disagree on it if two put it in opposite orders, each by more than any stated margin, and it's otherwise too close to tell if one is within that margin. Signs are counted likewise. A percentage is null where the mean size is within the margin. Agreement between methods doesn't show that they're right.", "quantities": [{"quantity": "the whole precursor's adsorption energy on the full layer, in eV", "methods_and_checks": ["Plane-wave PAW DFT on slabs in the DFT code. Learned potentials proposed the structures, r²SCAN+rVV10 converged them, and any other method is a single point on those. Energies have no zero-point terms. Each member has the fastest of its searched reactions, by transition-state theory at 250 °C and 10 Pa, so the sort can change along the series. A product can fall back until its by-product leaves, or until a further step uses it up, which is assumed to take a second. An H atom that splits off an arriving molecule on a metal is assumed not to return. The layer is one packing in a small periodic cell, on an ideal slab, and a missing molecule repeats in every cell. A real layer has a range of gaps, and boundaries and dirt, and can spread aside to make room. A co-reactant can also change it, as by hydrolysing a silane's remaining ligands. So these numbers don't say whether a real film grows. No barrier in a layer has been checked against a measurement. Forty cases on layers were searched again, from another seed and with twice the effort. In r²SCAN+rVV10, 76 bound states moved by 0.06 eV on average (5% of the binding), and three were lower by 0.2 to 0.9 eV. 126 reactions' tops moved by 0.15 eV (13% of their mean distance from the gas's level): 12 were lower by 0.2 to 1.3 eV, and 14 higher by 0.2 to 1.0. So the fastest rate at 250 °C moved over a hundredfold on 17 of 75 faces. Both searches share their potentials and their rules for sites, and can miss the same path. These are calculated steps on ideal slabs, and no forecast of whether or where a film grows, even where the methods agree. A rule that we built on such steps called 22 of 50 published cases of selective deposition rightly (44%), where always saying “no selectivity” gets 25."], "members": [{"member": "amorphous Al₂O₃ with 7.2 OH per nm²", "r²SCAN+rVV10": -0.76, "rev-vdW-DF2": -0.62, "optB88-vdW": -0.82, "HSE06-D3(BJ)": -0.9, "ωB97M-V": -0.83}, {"member": "bare TiN(100)", "note": "It binds more strongly beyond a barrier to its entry.", "r²SCAN+rVV10": -0.3, "rev-vdW-DF2": -0.26, "optB88-vdW": -0.38}], "agreement": {"margin": 0.1, "all methods": {"on_each_member's_sign": {"agree": 2, "disagree": 0}, "on_each_pair's_order": {"agree": 1, "disagree": 0}}, "rev-vdW-DF2 against r²SCAN+rVV10": {"on_each_member's_sign": {"agree": 2, "disagree": 0}, "on_each_pair's_order": {"agree": 1, "disagree": 0}, "mean_difference": 0.09, "mean_absolute_difference_as_percent_of_the_mean_size": 17.0, "mean_absolute_difference_in_changes_between_members_as_percent_of_their_mean_size": 21.7}, "optB88-vdW against r²SCAN+rVV10": {"on_each_member's_sign": {"agree": 2, "disagree": 0}, "on_each_pair's_order": {"agree": 1, "disagree": 0}, "mean_difference": -0.07, "mean_absolute_difference_as_percent_of_the_mean_size": 13.2, "mean_absolute_difference_in_changes_between_members_as_percent_of_their_mean_size": 4.3}}}, {"quantity": "the energy of the fastest reaction's top on the full layer, from the reactants, in eV", "methods_and_checks": ["Plane-wave PAW DFT on slabs in the DFT code. Learned potentials proposed the structures, r²SCAN+rVV10 converged them, and any other method is a single point on those. Energies have no zero-point terms. Each member has the fastest of its searched reactions, by transition-state theory at 250 °C and 10 Pa, so the sort can change along the series. A product can fall back until its by-product leaves, or until a further step uses it up, which is assumed to take a second. An H atom that splits off an arriving molecule on a metal is assumed not to return. The layer is one packing in a small periodic cell, on an ideal slab, and a missing molecule repeats in every cell. A real layer has a range of gaps, and boundaries and dirt, and can spread aside to make room. A co-reactant can also change it, as by hydrolysing a silane's remaining ligands. So these numbers don't say whether a real film grows. No barrier in a layer has been checked against a measurement. Forty cases on layers were searched again, from another seed and with twice the effort. In r²SCAN+rVV10, 76 bound states moved by 0.06 eV on average (5% of the binding), and three were lower by 0.2 to 0.9 eV. 126 reactions' tops moved by 0.15 eV (13% of their mean distance from the gas's level): 12 were lower by 0.2 to 1.3 eV, and 14 higher by 0.2 to 1.0. So the fastest rate at 250 °C moved over a hundredfold on 17 of 75 faces. Both searches share their potentials and their rules for sites, and can miss the same path. These are calculated steps on ideal slabs, and no forecast of whether or where a film grows, even where the methods agree. A rule that we built on such steps called 22 of 50 published cases of selective deposition rightly (44%), where always saying “no selectivity” gets 25."], "members": [{"member": "amorphous Al₂O₃ with 7.2 OH per nm²", "note": "O–H* + MoO₂Cl₂ → O–MoO₂Cl* + HCl. Somewhere on its path other bonds changed too, or an inhibitor was pushed up.", "r²SCAN+rVV10": -0.39, "rev-vdW-DF2": -0.24, "optB88-vdW": -0.44, "HSE06-D3(BJ)": -0.47, "ωB97M-V": -0.37}, {"member": "bare TiN(100)", "note": "MoO₂Cl₂ → MoO₂Cl₂*, between the inhibitors. Its top is a constrained structure, and no saddle. Somewhere on its path other bonds changed too, or an inhibitor was pushed up.", "r²SCAN+rVV10": 2.66, "rev-vdW-DF2": 2.95, "optB88-vdW": 2.7}], "agreement": {"margin": 0.1, "all methods": {"on_each_member's_sign": {"agree": 2, "disagree": 0}, "on_each_pair's_order": {"agree": 1, "disagree": 0}}, "rev-vdW-DF2 against r²SCAN+rVV10": {"on_each_member's_sign": {"agree": 2, "disagree": 0}, "on_each_pair's_order": {"agree": 1, "disagree": 0}, "mean_difference": 0.22, "mean_absolute_difference_as_percent_of_the_mean_size": 14.4, "mean_absolute_difference_in_changes_between_members_as_percent_of_their_mean_size": 4.6}, "optB88-vdW against r²SCAN+rVV10": {"on_each_member's_sign": {"agree": 2, "disagree": 0}, "on_each_pair's_order": {"agree": 1, "disagree": 0}, "mean_difference": -0.005, "mean_absolute_difference_as_percent_of_the_mean_size": 3.0, "mean_absolute_difference_in_changes_between_members_as_percent_of_their_mean_size": 3.0}}}, {"quantity": "the whole precursor's adsorption energy on the layer with one molecule missing, in eV", "methods_and_checks": ["Plane-wave PAW DFT on slabs in the DFT code. Learned potentials proposed the structures, r²SCAN+rVV10 converged them, and any other method is a single point on those. Energies have no zero-point terms. Each member has the fastest of its searched reactions, by transition-state theory at 250 °C and 10 Pa, so the sort can change along the series. A product can fall back until its by-product leaves, or until a further step uses it up, which is assumed to take a second. An H atom that splits off an arriving molecule on a metal is assumed not to return. The layer is one packing in a small periodic cell, on an ideal slab, and a missing molecule repeats in every cell. A real layer has a range of gaps, and boundaries and dirt, and can spread aside to make room. A co-reactant can also change it, as by hydrolysing a silane's remaining ligands. So these numbers don't say whether a real film grows. No barrier in a layer has been checked against a measurement. Forty cases on layers were searched again, from another seed and with twice the effort. In r²SCAN+rVV10, 76 bound states moved by 0.06 eV on average (5% of the binding), and three were lower by 0.2 to 0.9 eV. 126 reactions' tops moved by 0.15 eV (13% of their mean distance from the gas's level): 12 were lower by 0.2 to 1.3 eV, and 14 higher by 0.2 to 1.0. So the fastest rate at 250 °C moved over a hundredfold on 17 of 75 faces. Both searches share their potentials and their rules for sites, and can miss the same path. These are calculated steps on ideal slabs, and no forecast of whether or where a film grows, even where the methods agree. A rule that we built on such steps called 22 of 50 published cases of selective deposition rightly (44%), where always saying “no selectivity” gets 25."], "members": [{"member": "amorphous Al₂O₃ with 7.2 OH per nm²", "r²SCAN+rVV10": -0.79, "rev-vdW-DF2": -0.57, "optB88-vdW": -0.72, "HSE06-D3(BJ)": -0.91, "ωB97M-V": -0.74}, {"member": "bare TiN(100)", "note": "It binds more strongly beyond a barrier to its entry.", "r²SCAN+rVV10": -0.51, "rev-vdW-DF2": -0.41, "optB88-vdW": -0.61}], "agreement": {"margin": 0.1, "all methods": {"on_each_member's_sign": {"agree": 2, "disagree": 0}, "on_each_pair's_order": {"agree": 1, "disagree": 0}}, "rev-vdW-DF2 against r²SCAN+rVV10": {"on_each_member's_sign": {"agree": 2, "disagree": 0}, "on_each_pair's_order": {"agree": 1, "disagree": 0}, "mean_difference": 0.16, "mean_absolute_difference_as_percent_of_the_mean_size": 24.6, "mean_absolute_difference_in_changes_between_members_as_percent_of_their_mean_size": 42.9}, "optB88-vdW against r²SCAN+rVV10": {"on_each_member's_sign": {"agree": 2, "disagree": 0}, "on_each_pair's_order": {"agree": 1, "disagree": 0}, "mean_difference": -0.015, "mean_absolute_difference_as_percent_of_the_mean_size": 13.1, "mean_absolute_difference_in_changes_between_members_as_percent_of_their_mean_size": 60.7}}}, {"quantity": "the energy of the fastest reaction's top on the layer with one molecule missing, from the reactants, in eV", "methods_and_checks": ["Plane-wave PAW DFT on slabs in the DFT code. Learned potentials proposed the structures, r²SCAN+rVV10 converged them, and any other method is a single point on those. Energies have no zero-point terms. Each member has the fastest of its searched reactions, by transition-state theory at 250 °C and 10 Pa, so the sort can change along the series. A product can fall back until its by-product leaves, or until a further step uses it up, which is assumed to take a second. An H atom that splits off an arriving molecule on a metal is assumed not to return. The layer is one packing in a small periodic cell, on an ideal slab, and a missing molecule repeats in every cell. A real layer has a range of gaps, and boundaries and dirt, and can spread aside to make room. A co-reactant can also change it, as by hydrolysing a silane's remaining ligands. So these numbers don't say whether a real film grows. No barrier in a layer has been checked against a measurement. Forty cases on layers were searched again, from another seed and with twice the effort. In r²SCAN+rVV10, 76 bound states moved by 0.06 eV on average (5% of the binding), and three were lower by 0.2 to 0.9 eV. 126 reactions' tops moved by 0.15 eV (13% of their mean distance from the gas's level): 12 were lower by 0.2 to 1.3 eV, and 14 higher by 0.2 to 1.0. So the fastest rate at 250 °C moved over a hundredfold on 17 of 75 faces. Both searches share their potentials and their rules for sites, and can miss the same path. These are calculated steps on ideal slabs, and no forecast of whether or where a film grows, even where the methods agree. A rule that we built on such steps called 22 of 50 published cases of selective deposition rightly (44%), where always saying “no selectivity” gets 25."], "members": [{"member": "amorphous Al₂O₃ with 7.2 OH per nm²", "note": "O–H* + MoO₂Cl₂ → O–MoO₂Cl* + HCl. Somewhere on its path other bonds changed too, or an inhibitor was pushed up.", "r²SCAN+rVV10": -0.37, "rev-vdW-DF2": -0.17, "optB88-vdW": -0.32, "HSE06-D3(BJ)": -0.41, "ωB97M-V": -0.29}, {"member": "bare TiN(100)", "note": "[C₄H₁₀Si]H* + MoO₂Cl₂ → [C₄H₁₀Si]MoO₂Cl* + HCl, where the inhibitor's group is in square brackets. Its top is a constrained structure, and no saddle. Somewhere on its path other bonds changed too, or an inhibitor was pushed up.", "r²SCAN+rVV10": 0.41, "rev-vdW-DF2": 0.82, "optB88-vdW": 0.56}], "agreement": {"margin": 0.1, "all methods": {"on_each_member's_sign": {"agree": 2, "disagree": 0}, "on_each_pair's_order": {"agree": 1, "disagree": 0}}, "rev-vdW-DF2 against r²SCAN+rVV10": {"on_each_member's_sign": {"agree": 2, "disagree": 0}, "on_each_pair's_order": {"agree": 1, "disagree": 0}, "mean_difference": 0.305, "mean_absolute_difference_as_percent_of_the_mean_size": 78.2, "mean_absolute_difference_in_changes_between_members_as_percent_of_their_mean_size": 26.9}, "optB88-vdW against r²SCAN+rVV10": {"on_each_member's_sign": {"agree": 2, "disagree": 0}, "on_each_pair's_order": {"agree": 1, "disagree": 0}, "mean_difference": 0.1, "mean_absolute_difference_as_percent_of_the_mean_size": 25.6, "mean_absolute_difference_in_changes_between_members_as_percent_of_their_mean_size": 12.8}}}]}